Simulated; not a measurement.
{"film": "amorphous Al–Sn–Zn oxide (Al:Sn:Zn = 1:2:4)", "defect": "one H in an oxygen vacancy", "series": "Single H atoms in oxygen vacancies in amorphous Al–Sn–Zn oxide (Al:Sn:Zn = 1:2:4), from site to site", "method": "Plane-wave PAW DFT in our DFT code, at the one k-point (¼, ¼, ¼) and at the film's own fixed lattice. r²SCAN found the structures, with the middle of a smooth cutoff at 330 eV in the searches and then at 540 eV. HSE06, DD-PBE0 and HISS are single points at those structures, at 510 eV. DD-PBE0 has 1/ε∞ = 0.287 of exact exchange, by the film's calculated ε∞, and HISS is a double range-separated hybrid. An even number of electrons was relaxed without spin, and then tested for a lower magnetic state in r²SCAN, but in the hybrids only at saddles with a narrow gap. \"HSE06, relaxed\" is no single point, but has each structure converged again in HSE06. At each charge DFT relaxed starting structures about the site, and for a full shell that stayed there a learned potential proposed more. The lowest form at the site was taken, which needn't be the lowest in the cell. Where hops were searched, it then settled, step by step, into any lower minimum that it reaches with its electrons kept, either over less than 0.2 eV or, if that minimum is no hop away, by a way no higher than its lowest hop. Values are for the settled form unless they say otherwise. Only forms with the H on metal were searched, and a hydroxyl beside trapped electrons may lie lower, as one did by 1.1 eV in r²SCAN in a cell of amorphous SnO₂. Further electrons count as the defect's if a metal within 4.2 Å of the H has a good share of them, so their trap may be a new bond beside it. Some starts at −1 moved metals, an O or the H by 1 to 3 Å to make room for one, and how fast such a form arises is unknown. The learned potential followed up only the first round of those starts, and only where that gave a new or lower form. A hop moves an O or H by over 1.5 Å to another site, or changes what an H is bonded to. It keeps any trapped electrons at every minimum and saddle on its way, and in r²SCAN has a barrier back of at least 0.15 eV. Its barrier is r²SCAN's highest saddle over the start, with no zero-point energy or correction for images. Where it has several, those within 0.1 eV of that one were tested too, and some lower ones, as where its prefactor is large. Its rate adds the waiting time over any of them that lengthens the wait by a quarter or more in some method. An untested one may still be the slowest. A rate is along that one way, and counts no time in any minimum but the start. A hop's end may fall further. A single hop may be undone, so these aren't the activation energies of diffusion. Climbing-image nudged elastic bands (NEBs) ran towards the likeliest neighbouring minima. A saddle was sought at each hump, and any that converged was relaxed down both sides, until saddles, or NEBs with no hump, joined the two ends, or a few rounds had run. The lowest hops found are given, with each sort of end in turn. Rates are from harmonic transition-state theory with quantum modes and no thermal expansion, times Skodje and Truhlar's tunnelling factor for a parabolic barrier. A prefactor is one saddle's rate divided by exp(−barrier/kT), so it includes the zero-point energy, which the barrier leaves out. Every method's rate has r²SCAN's prefactor, in which any other mode within 15 cm⁻¹ of zero counts as 15. The modes are the whole cell's, at the lower cutoff. Structures and charges are r²SCAN's. A metal counts as bonded to O and to H within 2.35 and 2.2 Å for Al, 2.6 and 2.35 Å for Sn and 2.5 and 2.25 Å for Zn. A bond to O is broken or made if it passes that by 0.15 Å on both sides. Coordinates are in Å from the O, the vacant site, the H or the middle of two H.", "film's_making": "The film is modelled by 6 cubic and periodic cells of 165 atoms, with no surface and no hydrogen of their own. They're fully oxidised (Al at +3, Sn at +4, Zn at +2), so no cation dopes them, and they have no carriers. A learned potential cooled each from a melt, at 30 K/ps from 1,900 to 700 K, at no pressure. Its cations began mixed at random, and cells so small can't show whether they would separate. r²SCAN relaxed the cells to zero pressure, though a cube keeps a shear stress, mostly of 1 to 2 GPa, and aged them: it put a vacancy (neutral, and +2) or a proton at each O, or a hydride beside each metal atom, relaxed, undid that and relaxed again, and kept forms that were over 0.04 eV lower with no O–O or metal–metal bond. A wider search can still find lower ones. A sputtered or ALD film isn't made so, and its structure may differ.", "known_errors": "A random sample of defects was repeated, across some tens of amorphous oxides of In or Sn with various other cations. At the same structures, 55 r²SCAN barriers differed in VASP by 0.04 eV (root mean square; 5% of their mean). Against the RPA at the same structures, 227 barriers differed by 14% of their mean in r²SCAN, 8% in HSE06, 7% in DD-PBE0 and 18% in HISS (root mean squares). On average r²SCAN's were 7% lower, and HISS's 7% higher. The following tests are of the same methods in amorphous In–Ga–Zn oxides, and not in this film. At 34 sites r²SCAN's search was repeated with twice the effort and another seed. Of their 50 lowest barriers, 37 stayed within 0.05 eV. The rest moved by a median of 24%, and three several-fold, mostly as the defect began in another form. At the full cutoff and with opposite finite differences, 12 hops' r²SCAN prefactors moved by 0.08 of a decade (root mean square; 20%), but the harmonic approximation itself wasn't tested. Converged again in cells eight times as large, in r²SCAN at the lower cutoff, 61 barriers moved by 0.10 eV (root mean square; 12% of their mean), and most where the defect rearranges the film widely. Nine more had saddles whose filled level lay over r²SCAN's conduction edge or within 0.3 eV of it, and at least four of those ionised. Even with their electrons kept at the defect, the nine fell by 25% on average (17% in HSE06 at those structures), and two by over 75%.", "lab_check": "Nothing that this method gives for defects in this film has been checked against measurements. Against six measured amorphous oxides with Sn or Mg, HSE06's gaps were on average 31% too narrow, and HISS's and DD-PBE0's 12 and 15% off (root mean squares). What follows is of the same method in oxides of In, Ga and Zn alone. We found no measured barrier or rate that is known to be this defect's, so these values are unchecked. Models of films' anneals and transistors' drift that were built on like calculations have missed their tests against measurements.", "cell": {"atoms": "Al10 Sn20 Zn40 O95", "side_Å": 12.65, "film's_density_g/cm³": 5.56}, "site": "cell 3, site 139 (Sn2Zn), an O that was chosen at random, apart from its cell's others", "charges": [{"charge": "+1", "start": {"vacant_O_site_in_the_perfect_film": {"its_metals_(and_how_many_O_each_has)": "Sn at 1.98 Å (6 O), Sn at 2.00 Å (5 O), Zn at 2.03 Å (6 O)", "Bader_charge_e": -1.27, "electron's_potential_energy_over_the_mean_at_O_eV": -0.45}, "hydrogen_is": "H on metal", "hydrogen": [{"nearest_O_Å": 2.4, "its_metals": "Sn at 1.72 Å (5 O), Zn at 2.08 Å (5 O)", "Bader_charge_e": -0.38}]}, "search": "36 relaxations at neighbouring places, 23 NEBs and 35 saddles", "hops": [{"hop": "from H on metal to a hydroxyl", "saddles_on_the_way": 1, "H_moves_Å": [1.42], "film's_change": {"furthest_move": "O by 0.37 Å"}, "saddle": {"its_unstable_mode_moves_most": "H", "hydrogen": [{"nearest_O_Å": 1.365, "next_O_Å": 2.62, "between_those_O_Å": 2.62, "nearest_O's_metals": "Zn at 2.08 Å (5 O), Sn at 2.09 Å (5 O), Sn at 2.37 Å (6 O)", "its_metals": "Sn at 1.94 Å (5 O), Zn at 2.18 Å (5 O)", "Bader_charge_e": 0.09}], "atoms_within_3.5_Å_of_the_moving_H_xyz": "H 0.00 0.00 0.00; O 1.32 -0.28 -0.19; Sn -1.87 0.26 -0.47; Zn 0.53 -2.03 0.59; Sn 1.24 0.54 -2.11; O 0.81 -1.07 2.26; O -0.66 1.38 -2.14; O -1.88 -1.72 -1.67; O -1.20 1.30 2.54; Sn 2.54 -0.07 1.83; O 1.86 1.81 1.80; Al -0.45 -0.20 3.12; O -2.32 2.20 0.17; O -1.27 -2.95 0.62; O -3.28 -0.42 0.95; O 2.24 2.14 -1.56; O 0.71 -3.21 -1.14", "imaginary_wavenumber_cm⁻¹": 1115}, "end": {"hydrogen_is": "a hydroxyl", "hydrogen": [{"nearest_O_Å": 0.979, "next_O_Å": 2.34, "between_those_O_Å": 2.62, "nearest_O's_metals": "Sn at 2.17 Å (5 O), Zn at 2.22 Å (5 O), Sn at 2.44 Å (6 O)", "Bader_charge_e": 0.55}], "trapped_electrons": {"of_the_highest_filled_level": "Sn with 5 O has 28% (and gains 1.02 e)"}}, "end_over_the_start_eV": {"r²SCAN": 0.2, "HSE06": 0.06, "DD-PBE0": 0.07, "HISS": 0.16, "HSE06, relaxed": 0.05}, "barrier_eV": {"r²SCAN": 0.7, "HSE06": 0.7, "DD-PBE0": 0.74, "HISS": 0.87, "HSE06, relaxed": 0.7}, "barrier's_range_across_methods": {"eV": 0.17, "percent_of_their_mean": 23}, "zero-point_change_eV": -0.06, "rates": {"100 °C": {"prefactor_THz": 64.0, "log10_of_the_rate_per_second": {"r²SCAN": 4.3, "HSE06": 4.4, "DD-PBE0": 3.8, "HISS": 2.1, "HSE06, relaxed": 4.4}, "range_in_decades": 2.3, "H's_rate_over_D's": 3.3}, "250 °C": {"prefactor_THz": 26.0, "log10_of_the_rate_per_second": {"r²SCAN": 6.6, "HSE06": 6.7, "DD-PBE0": 6.3, "HISS": 5.0, "HSE06, relaxed": 6.7}, "range_in_decades": 1.7, "H's_rate_over_D's": 2.1}, "400 °C": {"prefactor_THz": 18.0, "log10_of_the_rate_per_second": {"r²SCAN": 8.0, "HSE06": 8.0, "DD-PBE0": 7.7, "HISS": 6.7, "HSE06, relaxed": 8.0}, "range_in_decades": 1.3, "H's_rate_over_D's": 1.8}}}, {"hop": "from H on metal to a hydroxyl", "saddles_on_the_way": 1, "H_moves_Å": [2.61], "film's_change": {"furthest_move": "Zn by 0.78 Å", "move_over_0.5_Å": "1 Zn and 1 O", "bonds_broken": "1 Zn–O"}, "saddle": {"its_unstable_mode_moves_most": "H", "hydrogen": [{"nearest_O_Å": 1.451, "its_metals": "Sn at 1.85 Å (5 O)", "Bader_charge_e": 0.05}], "atoms_within_3.5_Å_of_the_moving_H_xyz": "H 0.00 0.00 0.00; O -0.10 0.71 1.26; Sn -1.08 -0.30 -1.48; Al 0.41 -0.78 2.10; O -1.49 1.72 -0.90; Al -0.57 2.32 0.64; O 1.69 -1.66 1.28; O -2.54 -0.99 -0.04; Zn 1.40 -2.48 -0.47; O 2.54 -0.97 -1.18; O -1.06 -1.61 2.41; O 0.23 0.74 -3.03; O 0.81 3.01 -0.56; O 2.80 1.27 0.80; Zn -2.57 -0.57 1.94", "imaginary_wavenumber_cm⁻¹": 1048}, "end": {"hydrogen_is": "a hydroxyl", "hydrogen": [{"nearest_O_Å": 1.035, "next_O_Å": 1.52, "between_those_O_Å": 2.55, "nearest_O's_metals": "Al at 1.84 Å (4 O), Al at 1.86 Å (5 O)", "Bader_charge_e": 0.63}], "trapped_electrons": {"of_the_highest_filled_level": "Sn with 5 O has 29% (and gains 0.98 e)"}}, "end_over_the_start_eV": {"r²SCAN": -0.14, "HSE06": -0.2, "DD-PBE0": -0.14, "HISS": 0.03, "HSE06, relaxed": -0.22}, "barrier_eV": {"r²SCAN": 0.95, "HSE06": 1.02, "DD-PBE0": 1.08, "HISS": 1.24, "HSE06, relaxed": 1.02}, "barrier's_range_across_methods": {"eV": 0.28, "percent_of_their_mean": 27}, "zero-point_change_eV": -0.07, "rates": {"100 °C": {"prefactor_THz": 530.0, "log10_of_the_rate_per_second": {"r²SCAN": 1.9, "HSE06": 1.0, "DD-PBE0": 0.2, "HISS": -2.0, "HSE06, relaxed": 1.0}, "range_in_decades": 3.8, "H's_rate_over_D's": 2.7}, "250 °C": {"prefactor_THz": 230.0, "log10_of_the_rate_per_second": {"r²SCAN": 5.2, "HSE06": 4.6, "DD-PBE0": 4.0, "HISS": 2.4, "HSE06, relaxed": 4.6}, "range_in_decades": 2.7, "H's_rate_over_D's": 1.9}, "400 °C": {"prefactor_THz": 160.0, "log10_of_the_rate_per_second": {"r²SCAN": 7.1, "HSE06": 6.6, "DD-PBE0": 6.2, "HISS": 5.0, "HSE06, relaxed": 6.6}, "range_in_decades": 2.1, "H's_rate_over_D's": 1.7}}}, {"hop": "from H on metal to a hydroxyl", "saddles_on_the_way": 1, "H_moves_Å": [1.51], "film's_change": {"furthest_move": "Zn by 0.93 Å", "move_over_0.5_Å": "1 Zn, 3 O and 1 Sn", "bonds_broken": "1 Sn–O and 1 Zn–O", "bonds_made": "1 Zn–O"}, "saddle": {"its_unstable_mode_moves_most": "H", "hydrogen": [{"nearest_O_Å": 1.329, "next_O_Å": 2.47, "between_those_O_Å": 2.55, "nearest_O's_metals": "Al at 1.76 Å (4 O), Zn at 1.99 Å (5 O), Sn at 2.18 Å (6 O)", "its_metals": "Sn at 2.04 Å (5 O), Zn at 2.16 Å (5 O)", "Bader_charge_e": 0.17}], "atoms_within_3.5_Å_of_the_moving_H_xyz": "H 0.00 0.00 0.00; O 0.74 -0.48 0.99; Sn -1.54 0.40 -1.27; Zn 1.00 -1.86 -0.42; Al -0.31 0.06 2.29; O 2.18 -0.34 -1.11; O -1.06 1.57 1.80; O -0.93 -2.76 -0.23; Sn 2.83 0.14 0.85; O -3.02 -0.27 0.12; O 2.18 2.02 0.93; O -2.03 2.38 -0.67; O -0.31 1.49 -2.88; O -1.71 -0.87 2.63; Sn 1.60 0.66 -2.84; O -1.56 -1.56 -2.51; Al -1.20 3.07 0.88; Zn -2.71 -2.15 0.41", "imaginary_wavenumber_cm⁻¹": 1254}, "end": {"hydrogen_is": "a hydroxyl", "hydrogen": [{"nearest_O_Å": 0.977, "next_O_Å": 2.22, "between_those_O_Å": 2.76, "nearest_O's_metals": "Al at 1.78 Å (4 O), Zn at 2.06 Å (5 O), Sn at 2.38 Å (6 O)", "Bader_charge_e": 0.58}], "trapped_electrons": {"of_the_highest_filled_level": "Sn with 4 O has 15% (and gains 0.71 e), Sn with 5 O has 9% (and gains 0.46 e)", "closest_of_those_metals": "Sn–Sn at 3.02 Å, against 3.29 in the perfect film"}}, "end_over_the_start_eV": {"r²SCAN": 0.47, "HSE06": 0.41, "DD-PBE0": 0.43, "HISS": 0.55, "HSE06, relaxed": 0.41}, "barrier_eV": {"r²SCAN": 1.16, "HSE06": 1.17, "DD-PBE0": 1.21, "HISS": 1.37, "HSE06, relaxed": 1.17}, "barrier's_range_across_methods": {"eV": 0.21, "percent_of_their_mean": 17}, "zero-point_change_eV": -0.07, "rates": {"100 °C": {"prefactor_THz": 340.0, "log10_of_the_rate_per_second": {"r²SCAN": -1.1, "HSE06": -1.2, "DD-PBE0": -1.8, "HISS": -3.9, "HSE06, relaxed": -1.2}, "range_in_decades": 2.8, "H's_rate_over_D's": 4.0}, "250 °C": {"prefactor_THz": 110.0, "log10_of_the_rate_per_second": {"r²SCAN": 2.9, "HSE06": 2.8, "DD-PBE0": 2.4, "HISS": 0.9, "HSE06, relaxed": 2.8}, "range_in_decades": 2.0, "H's_rate_over_D's": 2.3}, "400 °C": {"prefactor_THz": 72.0, "log10_of_the_rate_per_second": {"r²SCAN": 5.2, "HSE06": 5.1, "DD-PBE0": 4.8, "HISS": 3.6, "HSE06, relaxed": 5.1}, "range_in_decades": 1.6, "H's_rate_over_D's": 1.9}}}]}], "note_on_the_runs": "A run of rough relaxations has up to four, with the time of all and the steps of the longest.", "run_times": ["rough r²SCAN relaxations of a search, in our DFT code, 9 runs (165 atoms): 406 to 1,775 s each on 4 vCPUs (AMD EPYC, AMD EPYC 9755, Intel Xeon).", "rough r²SCAN bands, with their saddles and descents, in our DFT code, 23 runs (165 atoms): 610 to 6,312 s each on 4 vCPUs (AMD EPYC, AMD EPYC 9755, Intel Xeon).", "r²SCAN saddle search and single point, in our DFT code, 3 runs (165 atoms): 294 to 535 s each on 8 vCPUs (AMD EPYC, Intel Xeon).", "single points in HSE06, DD-PBE0, HISS, with the search for lower states, in our DFT code, 6 runs (165 atoms): 37 to 47 s each on one H100.", "HSE06 saddle search and single point, in our DFT code, 3 runs (165 atoms): 27 to 30 s each on one H100.", "r²SCAN relaxation and single point, in our DFT code, 3 runs (165 atoms): 155 to 476 s each on 8 vCPUs (AMD EPYC, Intel Xeon).", "HSE06 relaxation and single point, in our DFT code, 3 runs (165 atoms): 23 to 26 s each on one H100.", "the whole cell's rough r²SCAN force constants, by finite differences, in our DFT code, 4 runs (165 atoms): 173 to 236 s each on one H100."]}